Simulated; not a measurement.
{"film": "amorphous Ga₂O₃", "defect": "one added Cl", "series": "Added Cl atoms in amorphous Ga₂O₃, from site to site", "method": "Plane-wave PAW DFT in our DFT code, at the one k-point (¼, ¼, ¼) and at the film's own fixed lattice. r²SCAN found the structures, with the middle of a smooth cutoff at 330 eV in the searches and then at 540 eV. HSE06, DD-PBE0 and HISS are single points at those structures, at 510 eV. DD-PBE0 has 1/ε∞ = 0.307 of exact exchange, by the film's calculated ε∞, and HISS is a double range-separated hybrid. An even number of electrons was relaxed without spin, and then tested for a lower magnetic state in r²SCAN, but not in the hybrids. \"HSE06, relaxed\" is no single point, but has each structure converged again in HSE06. At each charge DFT relaxed starting structures about the site. Where a first round of those gave a form of the wanted sort, with an even number of electrons, a learned potential proposed more. The lowest form of that sort was taken, which needn't be the lowest in the cell. Where hops were searched, it then settled, step by step, into any lower minimum that it reaches with its charge kept, either over less than 0.2 eV or, if that minimum is no hop away, by a way no higher than its lowest hop. The film wasn't annealed about it. Only the ion Cl⁻ was searched, between the film's atoms or in the place of an O that it pushes out. The first starts lay within about 3.5 Å of the chosen O, and were followed wherever they relaxed to. A hop moves the defect by over 1.5 Å, or changes which anions are bonded to each other. It keeps its charge all the way, and in r²SCAN has a barrier back of at least 0.15 eV. Ways on which the charge leaves for a band weren't aimed at, and don't count. A move of under 2.5 Å counts only if the ion both loses a metal and gains one. Changing places with an O was hardly searched. A hop may only cross the void that it's in, and leaving that can take several times as much, so the lowest doesn't show how mobile it is. A hop's barrier is r²SCAN's highest saddle over the start, with no zero-point energy or correction for images. Where it has several, those within 0.1 eV of that one were tested too, and some lower ones, as where its prefactor is large. Its rate adds the waiting time over any of them that lengthens the wait by a quarter or more in some method. An untested one may still be the slowest. A rate is along that one way, and counts no time in any minimum but the start. A hop's end may fall further. A single hop may be undone, so these aren't the activation energies of diffusion. Climbing-image nudged elastic bands (NEBs) ran towards the likeliest neighbouring minima. A saddle was sought at each hump, and any that converged was relaxed down both sides, until saddles, or NEBs with no hump, joined the two ends, or a few rounds had run. The lowest hops found are given, with each sort of end in turn. Rates are from harmonic transition-state theory with quantum modes and no thermal expansion, times Skodje and Truhlar's tunnelling factor for a parabolic barrier. A prefactor is one saddle's rate divided by exp(−barrier/kT), so it includes the zero-point energy, which the barrier leaves out. Every method's rate has r²SCAN's prefactor, in which any other mode within 15 cm⁻¹ of zero counts as 15. The modes are the whole cell's, at the lower cutoff. Structures and charges are r²SCAN's. A way that was still unjoined after a few rounds of NEBs was dropped, unless those put it under every joined hop, in which case more were run. In, Ga and Zn count as bonded to O, F or N within 2.65, 2.35 and 2.5 Å, and to Cl within 0.35 more. Two anions are bonded within 2.1 Å, or 2.3 with Cl. A metal's count of O leaves out an added O₂. Its bond to O is broken or made if it passes that length by 0.15 Å on both sides.", "film's_making": "The film is modelled by 8 cubic, periodic and stoichiometric cells of 180 atoms, with no surface and no hydrogen of their own. A learned potential cooled each from a melt, at 10 K/ps from 1,900 to 700 K, at no pressure. r²SCAN relaxed the cells to zero pressure, though a cube keeps a shear stress of about 1 GPa, and aged them: it put a vacancy (neutral, and +2) or a proton at each O, or a hydride beside each metal atom, relaxed, undid that and relaxed again, and kept any form that was over 0.04 eV lower with no O–O or metal–metal bond. A wider search can still find lower ones. A sputtered or ALD film isn't made so, and its structure may differ.", "known_errors": "At 14 sites of seven such defects in two compositions, r²SCAN's search was repeated with about twice the starts and paths. Two, of F and Cl in an O's place, found lower starts and hadn't ended. Of the others' 14 lowest barriers, eight stayed within 0.05 eV, and six fell, by 3 to 23%, so a lower hop is often missed. Converged again in cells four times as large, in r²SCAN at the lower cutoff, 13 barriers moved by 0.06 eV (root mean square; 4% of their mean), and one of them by about 20%. Another, which moves 26 atoms, didn't converge there. At the same structures, 94 r²SCAN barriers, none of them O₂'s, differed in VASP by 0.05 eV (root mean square; 4% of their mean), and the oxide ion's by 9%. Against the RPA at the same structures, 131 barriers of F, Cl, N₂ and the oxide ion differed by 8% in r²SCAN, 4% in HSE06, 5% in DD-PBE0 and 14% in HISS (root mean squares, over their mean of 1.3 eV). These defects' prefactors weren't tested, and nor was the harmonic approximation.", "lab_check": "We know of no measured barrier or rate that is surely this defect's, so these values are unchecked.", "cell": {"atoms": "Ga72 O108", "side_Å": 12.96, "film's_density_g/cm³": 5.26}, "site": "cell 8, site 156, an O that was chosen at random, apart from its cell's others", "charges": [{"charge": "−1", "start": {"it_is": "a chloride ion", "its_anions": [{"atom": "Cl", "its_metals_(and_how_many_O_each_has)": "Ga at 2.38 Å (4 O), Ga at 2.54 Å (5 O)", "Bader_charge_e": -0.66}]}, "search": "21 relaxations at neighbouring places, 37 NEBs and 10 saddles, some of which may be the same", "hops": [{"hop": "Cl moves to another place", "its_move_Å": 1.82, "its_metals": {"kept": "Ga", "lost": "Ga", "gained": "Ga"}, "saddles_on_the_way": 3, "film's_change": {"furthest_move": "O by 3.03 Å", "move_over_0.5_Å": "2 O and 1 Cl", "bonds_broken": "3 Ga–O", "bonds_made": "3 Ga–O"}, "saddle": {"its_unstable_mode_moves_most": "O", "its_anions": [{"atom": "Cl", "its_metals_(and_how_many_O_each_has)": "Ga at 2.37 Å (4 O), Ga at 2.44 Å (4 O)", "Bader_charge_e": -0.63}], "moving_O's_metals": "Ga at 1.75 Å (4 O), Ga at 1.84 Å (5 O)", "atoms_within_3.5_Å_of_the_moving_O_xyz": "O 0.00 0.00 0.00; Ga -0.99 1.33 -0.59; Ga 1.35 -1.07 -0.64; O 0.24 -2.51 -0.10; Cl 0.18 1.14 2.37; O 1.46 -0.02 -2.26; O 2.57 -0.82 0.78; O -2.09 0.58 -1.84; Ga -1.57 -2.38 -0.26; Ga 2.31 1.07 1.33; O -0.04 2.35 -1.87; O -1.47 2.82 0.39; O -2.47 -2.10 1.31", "imaginary_wavenumber_cm⁻¹": 166}, "end": {"it_is": "a chloride ion", "its_anions": [{"atom": "Cl", "its_metals_(and_how_many_O_each_has)": "Ga at 2.15 Å (3 O), Ga at 2.56 Å (4 O)", "Bader_charge_e": -0.6}]}, "end_over_the_start_eV": {"r²SCAN": 1.51, "HSE06": 1.54, "DD-PBE0": 1.57, "HISS": 1.66, "HSE06, relaxed": 1.53}, "barrier_eV": {"r²SCAN": 2.29, "HSE06": 2.32, "DD-PBE0": 2.35, "HISS": 2.42, "HSE06, relaxed": 2.32}, "barrier's_range_across_methods": {"eV": 0.13, "percent_of_their_mean": 6}, "zero-point_change_eV": -0.02, "rates": {"100 °C": {"prefactor_THz": 31.0, "log10_of_the_rate_per_second": {"r²SCAN": -17.5, "HSE06": -17.9, "DD-PBE0": -18.3, "HISS": -19.2, "HSE06, relaxed": -17.8}, "range_in_decades": 1.8}, "250 °C": {"prefactor_THz": 30.0, "log10_of_the_rate_per_second": {"r²SCAN": -8.6, "HSE06": -8.9, "DD-PBE0": -9.2, "HISS": -9.9, "HSE06, relaxed": -8.9}, "range_in_decades": 1.3}, "400 °C": {"prefactor_THz": 30.0, "log10_of_the_rate_per_second": {"r²SCAN": -3.7, "HSE06": -3.9, "DD-PBE0": -4.1, "HISS": -4.7, "HSE06, relaxed": -3.9}, "range_in_decades": 1.0}}}, {"hop": "Cl moves to another place", "its_move_Å": 2.43, "its_metals": {"kept": "Ga", "lost": "Ga", "gained": "Ga2"}, "saddles_on_the_way": 2, "film's_change": {"furthest_move": "Cl by 2.43 Å", "move_over_0.5_Å": "1 Cl, 2 O and 2 Ga", "bonds_broken": "1 Ga–O", "bonds_made": "1 Ga–O"}, "saddle": {"its_unstable_mode_moves_most": "Cl", "its_anions": [{"atom": "Cl", "its_metals_(and_how_many_O_each_has)": "Ga at 2.26 Å (4 O), Ga at 2.62 Å (5 O), Ga at 2.65 Å (4 O)", "Bader_charge_e": -0.63}], "atoms_within_3.5_Å_of_the_moving_Cl_xyz": "Cl 0.00 0.00 0.00; Ga -0.50 0.01 -2.20; O 0.82 -0.49 2.21; O -0.96 1.80 -1.62; Ga 1.39 -1.79 -1.31; Ga -1.08 -2.42 0.01; O -0.65 -1.97 -1.83; O 1.31 -0.26 -2.48; O 0.72 -2.84 0.33; O -1.76 1.07 2.15; O -2.11 -1.65 1.33; Ga -1.03 -0.64 2.84; Ga -2.55 1.92 -0.64; Ga 1.33 -2.29 2.09", "imaginary_wavenumber_cm⁻¹": 76}, "end": {"it_is": "a chloride ion", "its_anions": [{"atom": "Cl", "its_metals_(and_how_many_O_each_has)": "Ga at 2.25 Å (4 O), Ga at 2.37 Å (4 O), Ga at 2.47 Å (4 O)", "Bader_charge_e": -0.62}]}, "end_over_the_start_eV": {"r²SCAN": 2.31, "HSE06": 2.23, "DD-PBE0": 2.25, "HISS": 2.28, "HSE06, relaxed": 2.23}, "barrier_eV": {"r²SCAN": 2.63, "HSE06": 2.53, "DD-PBE0": 2.54, "HISS": 2.56, "HSE06, relaxed": 2.53}, "barrier's_range_across_methods": {"eV": 0.1, "percent_of_their_mean": 4}, "zero-point_change_eV": 0.0, "rates": {"100 °C": {"prefactor_THz": 14.0, "log10_of_the_rate_per_second": {"r²SCAN": -22.4, "HSE06": -21.1, "DD-PBE0": -21.2, "HISS": -21.4, "HSE06, relaxed": -21.1}, "range_in_decades": 1.3}, "250 °C": {"prefactor_THz": 15.0, "log10_of_the_rate_per_second": {"r²SCAN": -12.1, "HSE06": -11.2, "DD-PBE0": -11.3, "HISS": -11.5, "HSE06, relaxed": -11.2}, "range_in_decades": 0.9}, "400 °C": {"prefactor_THz": 16.0, "log10_of_the_rate_per_second": {"r²SCAN": -6.5, "HSE06": -5.7, "DD-PBE0": -5.8, "HISS": -6.0, "HSE06, relaxed": -5.8}, "range_in_decades": 0.7}}}]}], "note_on_the_runs": "A run of rough relaxations has up to four, with the time of all and the steps of the longest.", "run_times": ["rough r²SCAN relaxations of a search, in our DFT code, 6 runs (181 atoms): 283 to 2,585 s each on 4 vCPUs (AMD EPYC, Intel Xeon).", "rough r²SCAN bands, with their saddles and descents, in our DFT code, 37 runs (181 atoms): 594 to 5,132 s each on 4 vCPUs (AMD EPYC, AMD EPYC 9755, Intel Xeon).", "r²SCAN saddle search and single point, in our DFT code, 2 runs (181 atoms): 285 to 288 s each on 8 vCPUs (AMD EPYC, Intel Xeon).", "single points in HSE06, DD-PBE0, HISS, with the search for lower states, in our DFT code, 4 runs (181 atoms): 39 to 55 s each on one H100.", "HSE06 saddle search and single point, in our DFT code, 2 runs (181 atoms): 27 to 32 s each on one H100.", "r²SCAN relaxation and single point, in our DFT code, 2 runs (181 atoms): 228 to 268 s each on 8 vCPUs (AMD EPYC).", "HSE06 relaxation and single point, in our DFT code, 2 runs (181 atoms): 22 s each on one H100.", "the whole cell's rough r²SCAN force constants, by finite differences, in our DFT code, 3 runs (181 atoms): 194 to 213 s each on one H100."]}